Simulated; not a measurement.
{"material": "Tl2SnTe5", "space_group": "I4/mcm (140)", "method": "Plane-wave PAW DFT, on a perfect, fully ordered crystal, which may really be disordered, or stable only at another pressure or temperature. The main method, r²SCAN, relaxed it at 0 K within its space group, and searched its primitive cell for a lower electronic or magnetic state.", "no_result": "In r²SCAN it has a gap, of 0.15 eV on its k-mesh, and no Fermi surface was found, so no Hall coefficient was calculated.", "structure_in_r²SCAN": {"conventional_cell": {"lengths_A": [8.5224, 8.5224, 15.3192], "angles_deg": [90.0, 90.0, 90.0]}, "primitive_vectors_A": [[-4.2612, 4.2612, 7.6596], [4.2612, -4.2612, 7.6596], [4.2612, 4.2612, -7.6596]], "fractional_sites": [["Tl", 0.25, 0.25, 0.0], ["Tl", 0.75, 0.75, 0.0], ["Tl", 0.0, 0.0, 0.0], ["Tl", 0.5, 0.5, 0.0], ["Sn", 0.75, 0.25, 0.5], ["Sn", 0.25, 0.75, 0.5], ["Te", 0.5, 0.0, 0.5], ["Te", 0.0, 0.5, 0.5], ["Te", 0.8177, 0.3177, 0.8633], ["Te", 0.4544, 0.9544, 0.1367], ["Te", 0.3177, 0.4544, 0.5], ["Te", 0.9544, 0.8177, 0.5], ["Te", 0.0456, 0.1823, 0.5], ["Te", 0.6823, 0.5456, 0.5], ["Te", 0.5456, 0.0456, 0.8633], ["Te", 0.1823, 0.6823, 0.1367]]}, "run_times": ["r²SCAN relaxation of the crystal, with a search for lower electronic states, in the DFT code (16 atoms): 411 s on 32 vCPUs (AMD EPYC).", "r²SCAN Fermi sheets at 0 K, with their orbits in a magnetic field, in the DFT code (16 atoms): 47 s on 16 vCPUs (Intel Xeon)."]}